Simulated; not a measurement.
{"material": "R-3m Ba₃P₂O₈(0001) on R-3c Ga₂O₃(01-12)", "family": "junctions of semiconductors and insulators", "design": {"substrate": "Ga2O3 R-3c", "film": "Ba3P2O8", "fit": 1}, "method": "One abrupt interface between two stoichiometric slabs in vacuum, at 0 K, with the film strained to the substrate. Indices are on the axes of each space group's standard setting. Each crystal was relaxed beforehand in r²SCAN+rVV10 in VASP. The learned potential PET-MAD ranked its faces and endings, and with D3 chose the arrangement, and but for magnetic metals and some other magnets set the film's thinning and inner displacements and each slab's far face, which DFT holds as they are. r²SCAN+rVV10 in our DFT code (PAW, 480 eV, dipole correction) relaxed up to 6 Å on each side of the interface, and the same atoms of each slab alone, for up to three pairs of endings. The values are those of the pair with the highest work of separation less the cost of its two cuts, which is the potential's less what the bare slabs gain in DFT. Band edges are those of the unstrained bulk crystals in HSE06, plus any spin–orbit shift from r²SCAN in VASP, lined up by the atoms' potentials in each slab's middle, and followed to the interface along any field there.", "check_against_measurements": {"summary": "The valence offsets were compared with published measurements on 103 pairs, whatever face was measured, and the conduction offsets on 40, many of them derived from measured gaps. They were 0.91 and 0.93 eV off (root mean square). Half of the valence offsets were within 0.38 eV, but 19 missed by over 1 eV, and the worst by 3.9 eV. Sorted afterwards, those with a face that is said to be made neutral by a partly filled plane, or with a warning of a field, did no better than predicting no change, and those with a gap of over 6 eV were about 1.2 eV off. The work and the dipole are unchecked. About a fifth of the library was added after this comparison: most of its magnets, ordered alloys and semimetals, every crystal of over 24 atoms, and those with Pr, Nd or a noble gas.", "properties": {"valence offset": {"bar": "missed, with a mean error in a change of 0.92 eV, against a bar of 0.35 and 1.76 for predicting no change", "least_change_taken_as_resolved": "0.95 eV"}, "conduction offset": {"bar": "missed, with a mean error in a change of 0.70 eV, against a bar of 0.35 and 1.42 for predicting no change", "least_change_taken_as_resolved": "0.95 eV"}}}, "known_limit": "Our DFT code often warns that a k-mesh, which is shifted off Γ, lacks the crystal's symmetry. For 107 bulk crystals with that warning, the HSE06 gaps were within 0.1 eV of VASP's. Its effect on the slabs is untested.", "warnings": ["Nothing tests how far the two crystals would react in time, or whether this interface could be grown. Other faces, endings or oxygen contents can give very different values."], "caution": "Some of these results are doubtful; see the notes after them.", "substrate": {"formula": "Ga2O3", "space_group": "R-3c", "lattice_lengths_A": [4.985, 4.985, 13.421], "face": "(01-12)", "cells_in_the_ending": 1, "outer_planes_before_relaxing": "O₂, Ga₂ at 0.3 Å, O₂ at 1.1 Å, Ga₂ at 1.9 Å", "on_the_relaxed_bare_face": "each element's outermost atom lies at a depth of 0.0 Å for O and 0.4 Å for Ga", "hse06_gap_eV": 4.63, "r2scan_rvv10_gap_without_spin_orbit_coupling_eV": 3.53, "spin_orbit_coupling_included": true, "bare_ionisation_energy_eV": 8.15, "bare_electron_affinity_eV": 3.52}, "film": {"formula": "Ba3P2O8", "space_group": "R-3m", "lattice_lengths_A": [5.575, 5.575, 20.902], "face": "(0001)", "cells_in_the_ending": 1, "outer_planes_before_relaxing": "Ba, O₃ at 0.5 Å, P at 1.1 Å, BaO₂ at 2.6 Å", "on_the_relaxed_bare_face": "each element's outermost atom lies at a depth of 0.0 Å for Ba, 0.4 Å for O and 1.0 Å for P", "note": "The lattice lengths are the unstrained crystal's, and the bare levels the strained film's.", "hse06_gap_eV": 7.06, "r2scan_rvv10_gap_without_spin_orbit_coupling_eV": 5.98, "spin_orbit_coupling_included": true, "bare_ionisation_energy_eV": 5.25, "bare_electron_affinity_eV": -1.81}, "fit": "2 cells of Ba₃P₂O₈(0001) on 2 of Ga₂O₃(01-12), with [1-210] along [01-1-1], in 53.0 Å² and 178 atoms; the film is strained by +3.3% and −4.6% in the plane and +0.9% along its normal", "values": {"valence_offset_eV": 0.52, "conduction_offset_eV": 2.94, "work_of_separation_J_per_m2": 0.77, "shortest_distance_across_A": 1.92, "interface_dipole_eV": -2.39, "alignment": "staggered (type II), with the lower conduction edge in Ga₂O₃ and the higher valence edge in Ba₃P₂O₈"}, "standard_errors": {}, "definitions": {"valence_offset_eV": "The film's valence edge less the substrate's.", "conduction_offset_eV": "The film's conduction edge less the substrate's.", "work_of_separation_J_per_m2": "The energy to part the interface into two relaxed slabs, with the film still strained.", "shortest_distance_across_A": "The shortest distance between an atom of the substrate and one of the film.", "interface_dipole_eV": "How far joining raises the film's levels against the substrate's, from where a common vacuum level puts them."}, "search": ["the learned potential PET-MAD, with D3's dispersion, relaxed 32 placings, and has a work of separation of 0.64 J/m² for this one", "Ga₂O₃ ends, before relaxing and in one cell of its face, in O₂, Ga₂ at 0.3 Å, O₂ at 1.1 Å, Ga₂ at 1.9 Å", "Ba₃P₂O₈ ends, before relaxing and in one cell of its face, in Ba, O₃ at 0.5 Å, P at 1.1 Å, BaO₂ at 2.6 Å"], "other_endings": [], "bonding": "shortest distance across 1.92 Å (O–Ga, the film's atom first); contacts within 1.17 times their covalent radii and 0.7 Å of both atoms' shortest: O–Ga 1.9 per nm² at 1.92 Å, Ba–O 7.5 per nm² at 2.75–2.96 Å, Ba–Ga 3.8 per nm² at 3.25–3.33 Å", "structure": {"cell_A": [[0.0, 5.32, 0.0], [-9.971, 0.0, 0.0], [0.0, 0.0, 51.84]], "symbols": "O O Ga Ga O O Ga Ga O O O O Ga Ga O O Ga Ga O O O O Ga Ga O O Ga Ga O O O O Ga Ga O O Ga Ga O O O O Ga Ga O O Ga Ga O O O O Ga Ga O O Ga Ga O O O O Ga Ga O O Ga Ga O O O O Ga Ga O O Ga Ga O O O O Ga Ga O O Ga Ga O O O O Ga Ga O O Ga Ga O O Ba O O O P O Ba O P O O O Ba Ba O O O P O Ba O P O O O Ba Ba O O O P O Ba O P O O O Ba Ba O O O P O Ba O P O O O Ba Ba O O O P O Ba O P O O O Ba Ba O O O P O Ba O P O O O Ba", "substrate_atoms": 100, "positions_from_the_learned_potential_A": [[-4.25, 3.52, 6.77], [-3.22, 0.87, 6.77], [-2.67, 2.64, 7.2], [-9.79, 5.3, 7.2], [-0.96, 1.43, 7.76], [-1.53, 4.09, 7.76], [-0.04, 2.93, 8.57], [-2.45, 0.27, 8.57], [-3.27, 2.19, 9.0], [-4.2, 4.85, 9.0], [-1.72, 0.43, 10.36], [-0.77, 3.09, 10.36], [-9.97, 4.99, 10.73], [-2.49, 2.33, 10.73], [-3.47, 3.79, 11.48], [-4.01, 1.13, 11.48], [-2.49, 5.26, 12.25], [-0.0, 2.6, 12.25], [-0.76, 4.5, 12.59], [-1.74, 1.84, 12.59], [-4.23, 2.76, 14.01], [-3.25, 0.1, 14.01], [-2.49, 2.0, 14.35], [-0.0, 4.66, 14.35], [-0.98, 0.81, 15.12], [-1.51, 3.47, 15.12], [-0.0, 2.28, 15.88], [-2.49, 4.94, 15.88], [-3.25, 1.52, 16.22], [-4.23, 4.18, 16.22], [-1.74, 5.1, 17.64], [-0.76, 2.44, 17.64], [-0.0, 4.33, 17.98], [-2.49, 1.67, 17.98], [-3.47, 3.14, 18.74], [-4.0, 0.47, 18.74], [-2.49, 4.61, 19.49], [-0.01, 1.95, 19.49], [-0.77, 3.85, 19.9], [-1.72, 1.19, 19.9], [-4.2, 2.07, 21.2], [-3.25, 4.74, 21.24], [-2.45, 1.36, 21.66], [-0.05, 4.02, 21.67], [-0.99, 0.17, 22.53], [-1.51, 2.83, 22.53], [-9.83, 1.67, 23.09], [-2.64, 4.33, 23.07], [-3.3, 0.78, 23.46], [-4.22, 3.37, 23.44], [-9.24, 3.52, 6.77], [-8.21, 0.87, 6.77], [-7.65, 2.64, 7.2], [-4.81, 5.3, 7.2], [-5.94, 1.43, 7.76], [-6.52, 4.09, 7.76], [-5.03, 2.93, 8.57], [-7.43, 0.27, 8.57], [-8.26, 2.19, 9.0], [-9.19, 4.85, 9.0], [-6.71, 0.43, 10.36], [-5.75, 3.09, 10.36], [-4.98, 4.99, 10.73], [-7.48, 2.33, 10.73], [-8.46, 3.79, 11.48], [-8.99, 1.13, 11.48], [-7.48, 5.26, 12.25], [-4.99, 2.6, 12.25], [-5.74, 4.5, 12.59], [-6.72, 1.84, 12.59], [-9.21, 2.76, 14.01], [-8.23, 0.1, 14.01], [-7.48, 2.0, 14.35], [-4.99, 4.66, 14.35], [-5.97, 0.81, 15.12], [-6.5, 3.47, 15.12], [-4.99, 2.28, 15.88], [-7.48, 4.94, 15.88], [-8.23, 1.52, 16.22], [-9.21, 4.18, 16.22], [-6.72, 5.1, 17.64], [-5.74, 2.44, 17.64], [-4.99, 4.33, 17.98], [-7.48, 1.67, 17.98], [-8.46, 3.13, 18.74], [-8.99, 0.48, 18.74], [-7.48, 4.6, 19.47], [-4.99, 1.94, 19.47], [-5.75, 3.84, 19.87], [-6.71, 1.18, 19.87], [-9.22, 2.08, 21.25], [-8.26, 4.73, 21.2], [-7.5, 1.31, 21.61], [-4.97, 3.97, 21.61], [-5.97, 0.08, 22.44], [-6.49, 2.74, 22.44], [-4.9, 1.6, 22.95], [-7.56, 4.26, 22.95], [-8.24, 0.72, 23.44], [-9.16, 3.44, 23.47], [-2.25, 4.91, 45.07], [-4.83, 0.84, 44.68], [-4.83, 3.66, 44.68], [-7.0, 4.91, 44.53], [-5.52, 4.91, 44.09], [-5.4, 4.9, 42.55], [-3.92, 2.25, 42.58], [-2.28, 4.91, 42.52], [-2.23, 4.91, 40.99], [-2.94, 3.66, 40.43], [-2.95, 0.84, 40.43], [-5.74, 2.24, 40.52], [-5.54, 4.91, 39.92], [-3.85, 2.25, 38.16], [-6.44, 3.5, 37.65], [-6.44, 1.0, 37.65], [-3.65, 4.92, 37.56], [-2.17, 4.91, 37.09], [-7.1, 2.25, 35.55], [-5.53, 4.91, 35.52], [-3.95, 2.25, 35.5], [-3.89, 2.25, 33.96], [-4.6, 1.0, 33.4], [-4.61, 3.5, 33.4], [-2.41, 2.24, 33.49], [-7.2, 2.25, 32.89], [-5.51, 4.91, 31.13], [-3.08, 3.5, 30.66], [-3.08, 1.0, 30.67], [-5.27, 2.25, 30.63], [-3.8, 2.25, 30.12], [-3.79, 2.24, 28.59], [-7.04, 2.26, 28.45], [-5.69, 4.91, 28.49], [-5.49, 4.92, 26.95], [-6.2, 3.7, 26.33], [-6.09, 0.88, 26.34], [-3.98, 4.87, 26.62], [-3.71, 2.23, 25.99], [-7.24, 2.25, 45.07], [-9.82, 3.5, 44.68], [-9.82, 1.0, 44.68], [-2.02, 2.25, 44.53], [-0.53, 2.25, 44.09], [-0.42, 2.24, 42.55], [-8.9, 4.91, 42.58], [-7.27, 2.25, 42.52], [-7.22, 2.25, 40.99], [-7.93, 1.0, 40.43], [-7.94, 3.5, 40.43], [-0.75, 4.9, 40.52], [-0.55, 2.25, 39.92], [-8.84, 4.91, 38.16], [-1.46, 0.84, 37.65], [-1.45, 3.66, 37.65], [-8.63, 2.26, 37.56], [-7.15, 2.25, 37.09], [-2.11, 4.91, 35.55], [-0.54, 2.25, 35.52], [-8.93, 4.91, 35.5], [-8.88, 4.91, 33.96], [-9.59, 3.66, 33.4], [-9.6, 0.84, 33.4], [-7.4, 4.9, 33.49], [-2.21, 4.91, 32.89], [-0.53, 2.25, 31.13], [-8.06, 0.85, 30.65], [-8.06, 3.66, 30.66], [-0.29, 4.91, 30.63], [-8.79, 4.91, 30.12], [-8.79, 4.9, 28.59], [-2.09, 4.91, 28.48], [-0.73, 2.23, 28.5], [-0.51, 2.25, 26.97], [-1.15, 1.01, 26.32], [-1.19, 3.5, 26.37], [-8.98, 2.26, 26.63], [-8.78, 4.91, 26.0]], "relaxed_positions_A": [[-4.25, 3.52, 6.77], [-3.22, 0.87, 6.77], [-2.67, 2.64, 7.2], [-9.79, 5.3, 7.2], [-0.96, 1.43, 7.76], [-1.53, 4.09, 7.76], [-0.04, 2.93, 8.57], [-2.45, 0.27, 8.57], [-3.27, 2.19, 9.0], [-4.2, 4.85, 9.0], [-1.72, 0.43, 10.36], [-0.77, 3.09, 10.36], [-9.97, 4.99, 10.73], [-2.49, 2.33, 10.73], [-3.47, 3.79, 11.48], [-4.01, 1.13, 11.48], [-2.49, 5.26, 12.25], [0.0, 2.6, 12.25], [-0.76, 4.5, 12.59], [-1.74, 1.84, 12.59], [-4.23, 2.76, 14.01], [-3.25, 0.1, 14.01], [-2.49, 2.0, 14.35], [0.0, 4.66, 14.35], [-0.98, 0.81, 15.12], [-1.51, 3.47, 15.12], [0.0, 2.28, 15.88], [-2.49, 4.94, 15.88], [-3.25, 1.52, 16.22], [-4.23, 4.18, 16.22], [-1.74, 5.1, 17.64], [-0.76, 2.44, 17.64], [0.0, 4.33, 17.98], [-2.49, 1.67, 17.98], [-3.47, 3.14, 18.72], [-4.01, 0.48, 18.72], [-2.48, 4.61, 19.49], [-0.0, 1.96, 19.5], [-0.77, 3.85, 19.88], [-1.73, 1.19, 19.87], [-4.18, 2.07, 21.18], [-3.25, 4.74, 21.22], [-2.4, 1.36, 21.67], [-0.04, 3.97, 21.69], [-1.0, 0.15, 22.49], [-1.51, 2.84, 22.53], [-9.9, 1.66, 23.36], [-2.62, 4.35, 23.05], [-3.31, 0.78, 23.46], [-4.2, 3.38, 23.43], [-9.24, 3.52, 6.77], [-8.21, 0.87, 6.77], [-7.65, 2.64, 7.2], [-4.81, 5.3, 7.2], [-5.94, 1.43, 7.76], [-6.52, 4.09, 7.76], [-5.03, 2.93, 8.57], [-7.43, 0.27, 8.57], [-8.26, 2.19, 9.0], [-9.19, 4.85, 9.0], [-6.71, 0.43, 10.36], [-5.75, 3.09, 10.36], [-4.98, 4.99, 10.73], [-7.48, 2.33, 10.73], [-8.46, 3.79, 11.48], [-8.99, 1.13, 11.48], [-7.48, 5.26, 12.25], [-4.99, 2.6, 12.25], [-5.74, 4.5, 12.59], [-6.72, 1.84, 12.59], [-9.21, 2.76, 14.01], [-8.23, 0.1, 14.01], [-7.48, 2.0, 14.35], [-4.99, 4.66, 14.35], [-5.97, 0.81, 15.12], [-6.5, 3.47, 15.12], [-4.99, 2.28, 15.88], [-7.48, 4.94, 15.88], [-8.23, 1.52, 16.22], [-9.21, 4.18, 16.22], [-6.72, 5.1, 17.64], [-5.74, 2.44, 17.64], [-4.99, 4.33, 17.98], [-7.48, 1.67, 17.98], [-8.46, 3.14, 18.72], [-8.99, 0.49, 18.72], [-7.48, 4.61, 19.47], [-4.99, 1.94, 19.47], [-5.74, 3.84, 19.85], [-6.73, 1.19, 19.87], [-9.27, 2.1, 21.25], [-8.28, 4.74, 21.18], [-7.58, 1.35, 21.62], [-4.96, 3.97, 21.61], [-5.96, 0.08, 22.41], [-6.48, 2.75, 22.39], [-4.9, 1.6, 22.9], [-7.55, 4.28, 22.89], [-8.22, 0.74, 23.4], [-9.11, 3.46, 23.46], [-2.17, 4.85, 45.09], [-4.75, 0.78, 44.69], [-4.75, 3.6, 44.7], [-6.92, 4.85, 44.55], [-5.43, 4.85, 44.11], [-5.32, 4.85, 42.57], [-3.83, 2.19, 42.59], [-2.2, 4.85, 42.54], [-2.15, 4.85, 41.0], [-2.86, 3.6, 40.45], [-2.87, 0.78, 40.45], [-5.65, 2.19, 40.53], [-5.45, 4.85, 39.93], [-3.77, 2.19, 38.18], [-6.36, 3.44, 37.66], [-6.35, 0.94, 37.66], [-3.56, 4.86, 37.58], [-2.08, 4.85, 37.1], [-7.01, 2.19, 35.57], [-5.44, 4.85, 35.54], [-3.86, 2.19, 35.51], [-3.81, 2.19, 33.98], [-4.52, 0.94, 33.42], [-4.53, 3.44, 33.42], [-2.33, 2.19, 33.5], [-7.11, 2.19, 32.9], [-5.43, 4.85, 31.15], [-2.95, 3.42, 30.66], [-2.98, 0.93, 30.56], [-5.17, 2.19, 30.67], [-3.72, 2.2, 30.1], [-3.8, 2.3, 28.58], [-6.86, 2.26, 28.45], [-5.56, 4.92, 28.51], [-5.33, 4.91, 26.97], [-6.02, 3.68, 26.36], [-5.95, 0.86, 26.36], [-3.82, 4.89, 26.63], [-3.6, 2.22, 25.91], [-7.15, 2.19, 45.09], [-9.74, 3.44, 44.69], [-9.73, 0.94, 44.7], [-1.93, 2.19, 44.55], [-0.44, 2.19, 44.11], [-0.33, 2.19, 42.57], [-8.82, 4.85, 42.59], [-7.18, 2.19, 42.54], [-7.13, 2.19, 41.0], [-7.84, 0.94, 40.45], [-7.85, 3.44, 40.45], [-0.67, 4.85, 40.53], [-0.47, 2.19, 39.93], [-8.75, 4.85, 38.18], [-1.37, 0.78, 37.66], [-1.37, 3.6, 37.66], [-8.55, 2.2, 37.58], [-7.07, 2.19, 37.1], [-2.03, 4.85, 35.57], [-0.46, 2.19, 35.54], [-8.85, 4.85, 35.51], [-8.79, 4.85, 33.98], [-9.5, 3.6, 33.42], [-9.51, 0.78, 33.42], [-7.31, 4.85, 33.5], [-2.13, 4.85, 32.9], [-0.44, 2.19, 31.15], [-8.02, 0.81, 30.6], [-8.0, 3.61, 30.64], [-0.23, 4.85, 30.61], [-8.73, 4.86, 30.09], [-8.77, 4.82, 28.56], [-1.99, 4.73, 28.43], [-1.12, 1.75, 27.56], [-0.38, 2.34, 26.36], [-0.65, 1.41, 25.11], [-0.95, 3.73, 26.07], [-8.83, 2.36, 26.6], [-8.48, 4.98, 25.92]], "largest_force_eV_per_A": 0.239}, "notes_on_the_results": {"warnings": ["The joined cell has rearranged, moving an atom of O in Ba₃P₂O₈ by 1.5 Å, and another search could end elsewhere."]}, "run_times": ["structure search with the learned potential PET-MAD and D3 (178 atoms): 493 s on 16 vCPUs (AMD EPYC).", "r²SCAN+rVV10 potentials and edges of a bulk crystal in our DFT code, 2 runs (10 to 13 atoms): 5 s each on 16 vCPUs (AMD EPYC).", "HSE06 band edges of a bulk crystal in our DFT code, 2 runs (10 to 13 atoms): 7 to 21 s each on 16 vCPUs (AMD EPYC, Intel Xeon).", "r²SCAN+rVV10 relaxation of a slab in our DFT code, 3 runs (78 to 178 atoms): 59 to 1,619 s each on 16 vCPUs (AMD EPYC, Intel Xeon).", "r²SCAN+rVV10 single point of a slab in our DFT code, 3 runs (78 to 178 atoms): 26 to 113 s each on 16 vCPUs (AMD EPYC, Intel Xeon)."]}